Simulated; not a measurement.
{"formula": "Ac(SeO3)Cl", "space_group": "Pnma", "property": "Bader charges", "method": {"name": "r²SCAN, with Bader's analysis of the density", "program": "our DFT code", "known_error": "In our tests on over 100 crystals, our DFT code's and VASP's mean charges of an element differed by 0.01 e in the median, and by about 0.3 e at most, in perchlorates, where our DFT code's match a calculation with all the electrons."}, "notes": ["A Bader charge is not an oxidation state: in a salt it's usually smaller, and in an alloy it also counts how the atoms share the space.", "Our own script averages the atoms' charges, and gives any maximum of the density on a bond between two like atoms of a non-metal or metalloid to those atoms.", "The values leave out spin–orbit coupling.", "The remaining notes are on the crystal's structure and ground state.", "The gap in r²SCAN is typically 20 to 30% too narrow, by our tests."], "values": {"mean_charges_e": {"Ac": 2.39, "Se": 2.1, "Cl": -0.8, "O": -1.23}, "mean_basin_volumes_Å3": {"Ac": 23.0, "Se": 17.8, "Cl": 38.5, "O": 18.4}}, "structure": {"cell": {"a": 7.62, "b": 7.533, "c": 9.498}, "sites": [["Ac", "4c", 0.1269, 0.25, 0.0355], ["Se", "4c", 0.2187, 0.25, 0.6276], ["Cl", "4c", 0.4734, 0.25, 0.1765], ["O", "4c", 0.2579, 0.25, 0.8012], ["O", "8d", 0.1471, 0.5815, 0.0683]], "relaxed_in": "r²SCAN", "starting_structure": "a guess, made by putting other elements into another crystal's structure, and relaxing or resizing it with learned potentials"}, "ground_state": {"method": "r²SCAN", "program": "our DFT code", "energy_above_hull_meV_per_atom": 29, "magnetic_order": "none"}, "run_times": {"this_property": ["Our DFT code, r²SCAN single point with Bader charges (24 atoms, 72 k-points): 40 s on 16 vCPUs (Intel Xeon)."]}}